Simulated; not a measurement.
{"property": "how strain changes a point defect's energies", "host": "monoclinic HfO2", "formula": "HfO2", "defect": "Os on a site of Hf", "symbol": "Os_Hf", "method": "Plane-wave PAW DFT, in a supercell of 144 sites with one k-point away from Γ, Gaussian smearing of 0.01 eV and no symmetry, at 0 K and without vibrations, dispersion or spin–orbit coupling. Each charge starts from its own lowest site, structure and spin, which a search of many sites, rebonded shapes and random moves had found in r²SCAN and HSE06, without strain. HSE06 relaxed the atoms to 0.005 eV/Å without strain, and to 0.01 at each strain of the series. DD-r²SCAN and r²SCAN each moved the atoms again, without strain. Each method has its own lattice and elastic constants, and its cutoff's middle is 510 eV in HSE06, 570 eV in DD-r²SCAN and 570 eV in r²SCAN. DD-r²SCAN is a dielectric-dependent global hybrid on r²SCAN, whose 22.0% of exact exchange is the inverse of r²SCAN's optical permittivity. Each relaxed cell was searched for lower electronic states, with an open shell's net spin held. A strained one starts from the unstrained structure and magnetic order, so another form may come lower under strain. Dipoles come from the stress less the perfect supercell's, averaged over the defect's own symmetry. Charged formation energies have Kumagai and Oba's correction, with r²SCAN's static permittivity and its slope in the strain. Their dipoles take the band edge's own slope, in place of the program's estimated offset.", "known_error": "Against measurements, and as a share of their mean size, HSE06 missed the volumes of 12 dopants in Si, Ge, GaAs and diamond by 20% on average, the pressure shifts of 16 levels in Si, Ge, GaAs and InP by 19%, and the traceless dipoles of 6 defects in Si and diamond by 26%, with every clear sign right. Most of those levels' shifts are largely the band's own. No other host was checked, and so no oxide or nitride.", "definitions": "Strain and stress are positive in tension. The conventional cell's a lies along x and its b in the plane of x and y, and tensors are listed as xx, yy, zz, yz, xz and xy. The elastic dipole is minus the formation energy's slope in the strain, with the atoms' chemical potentials fixed. The relaxation volume is that energy's slope in the pressure, where 1 Å³ is 6.24 meV/GPa. It's the crystal's change of volume at a fixed number of sites. An atom's listed neighbours are only its nearest, and may leave out bonds that are over about a tenth longer. A charged defect's values depend on where its electrons go, and have the Fermi level tied to the valence band's top unless they name the conduction band. Where a strain splits either edge, dipoles and slopes take its mean, while the series takes the highest valence state and the lowest conduction one. Under biaxial strain the crystal is a film on the named plane with a free face, and under uniaxial stress a bar along the named direction with free sides, both by linear elasticity. The values hold only for the printed form and its copies under the host's symmetry. Any form on an unlike site or along an unlike bond wasn't strained, though it can lie close in energy and have slopes of the other sign.", "notes": ["By the search it can also take the charge -4, -2, +2 and +3, at which it wasn't strained.", "All the methods share a supercell and k-point that needn't have the host's symmetry. Where an unpaired electron has nearly equal orbitals to choose from, that can pick one or turn the dipole."], "host_crystal": {"space_group": "P2_1/c", "a_b_c_Å": {"HSE06": [5.127, 5.174, 5.302], "DD-r²SCAN": [5.102, 5.164, 5.274], "r²SCAN": [5.113, 5.182, 5.295]}, "β_in_HSE06_degrees": 99.6, "volume_per_atom_Å3": {"HSE06": 11.56, "DD-r²SCAN": 11.42, "r²SCAN": 11.53}, "bulk_modulus_GPa": {"HSE06": 209, "DD-r²SCAN": 202, "r²SCAN": 195}, "elastic_constants_in_HSE06_GPa": {"C11": 358, "C12": 180, "C13": 107, "C15": 45, "C22": 421, "C23": 174, "C25": -9, "C33": 305, "C35": 2, "C44": 97, "C46": -11, "C55": 101, "C66": 141}, "band_gap_eV": {"HSE06": 5.72, "DD-r²SCAN": 6.59, "r²SCAN": 4.59}, "gap_under_pressure_meV_per_GPa": {"HSE06": 0.4, "DD-r²SCAN": 7.8, "r²SCAN": 5.4}, "dipole_to_add_per_unit_charge_for_the_conduction_band_in_HSE06_eV": [0.9, 1.7, -2.1, 0.0, -2.7, 0.0]}, "states": [{"charge": 1, "net_spin_μB": 3, "structure_in_HSE06": {"point_group_within_0.04_Å": "1", "in_words": "One Os has 6 O at 1.89 to 2.04 Å, and lies 0.24 Å from a site of Hf, which in the perfect crystal has 7 neighbours at a mean 2.15 Å. The largest moments, in μB, are 2.12 on Os, 0.18 on O, 0.16 on O and 0.10 on O.", "nearest_atoms_Å": ["Os 0.00 0.00 0.00", "O -1.60 -1.01 -0.10", "O -0.98 1.43 0.89", "O -0.68 0.74 -1.66", "O 1.08 -1.40 -1.00", "O 0.71 -1.17 1.51", "O 1.56 1.13 -0.67"]}, "Bader_charges_and_volumes_in_HSE06": "Os +2.46 e and 10.8 Å³; the perfect host's Hf +2.77 e and 9.8 Å³; the perfect host's O -1.39 e and 12.5 Å³", "elastic_dipole_eV": {"HSE06": [-4.8, -6.2, 2.4, 1.4, 3.4, 6.2], "DD-r²SCAN": [-5.1, -6.4, 1.7, 1.5, 3.4, 6.3], "r²SCAN": [-4.3, -5.5, 1.9, 1.3, 3.1, 5.9]}, "relaxation_volume_Å3": {"HSE06": -1.7, "DD-r²SCAN": -1.9, "r²SCAN": -1.6}, "relaxation_volume_with_the_Fermi_level_at_the_conduction_band_Å3": {"HSE06": -1.6, "DD-r²SCAN": -0.7, "r²SCAN": -0.7}, "slopes_of_the_formation_energy": {"meV_per_%_of_biaxial_strain": {"(0 0 1)": {"HSE06": 144, "DD-r²SCAN": 141, "r²SCAN": 126}}, "meV_per_%_of_strain_under_uniaxial_stress": {"[1 0 0]": {"HSE06": 44, "DD-r²SCAN": 44, "r²SCAN": 39}}}}, {"charge": 0, "net_spin_μB": 2, "structure_in_HSE06": {"point_group_within_0.04_Å": "1", "in_words": "One Os has 6 O at 1.95 to 2.16 Å, and lies 0.22 Å from a site of Hf, which in the perfect crystal has 7 neighbours at a mean 2.15 Å. The largest moments, in μB, are 1.52 on Os.", "nearest_atoms_Å": ["Os 0.00 0.00 0.00", "O -1.63 1.05 -0.11", "O -0.70 -0.76 -1.69", "O -1.02 -1.48 0.88", "O 1.10 1.45 -1.02", "O 1.60 -1.15 -0.73", "O 0.70 1.30 1.58"]}, "Bader_charges_and_volumes_in_HSE06": "Os +2.09 e and 12.1 Å³", "elastic_dipole_eV": {"HSE06": [-2.1, -6.4, 0.2, -0.4, 2.0, -4.7], "DD-r²SCAN": [-1.5, -5.9, 1.2, -0.3, 2.1, -4.5], "r²SCAN": [-1.3, -5.4, 1.0, -0.2, 1.8, -4.4]}, "relaxation_volume_Å3": {"HSE06": -1.4, "DD-r²SCAN": -0.7, "r²SCAN": -0.6}, "slopes_of_the_formation_energy": {"meV_per_%_of_biaxial_strain": {"(0 0 1)": {"HSE06": 93, "DD-r²SCAN": 92, "r²SCAN": 83}}, "meV_per_%_of_strain_under_uniaxial_stress": {"[1 0 0]": {"HSE06": 6, "DD-r²SCAN": 3, "r²SCAN": 2}}}}, {"charge": -1, "net_spin_μB": 1, "structure_in_HSE06": {"point_group_within_0.04_Å": "1", "in_words": "One Os has 6 O at 2.00 to 2.21 Å, and lies 0.22 Å from a site of Hf, which in the perfect crystal has 7 neighbours at a mean 2.15 Å. The largest moments, in μB, are 0.82 on Os.", "nearest_atoms_Å": ["Os 0.00 0.00 0.00", "O 1.72 -1.02 0.09", "O 0.75 0.80 1.69", "O 1.11 1.54 -0.92", "O -1.12 -1.49 1.02", "O -1.65 1.18 0.78", "O -0.69 -1.33 -1.62"]}, "Bader_charges_and_volumes_in_HSE06": "Os +1.67 e and 13.6 Å³", "elastic_dipole_eV": {"HSE06": [3.5, -4.4, -0.1, 0.1, 0.6, -2.7], "DD-r²SCAN": [4.8, -4.2, 1.8, 0.1, 0.3, -2.6], "r²SCAN": [4.3, -3.9, 1.3, 0.1, 0.2, -2.6]}, "relaxation_volume_Å3": {"HSE06": 0.5, "DD-r²SCAN": 2.1, "r²SCAN": 1.8}, "relaxation_volume_with_the_Fermi_level_at_the_conduction_band_Å3": {"HSE06": 0.5, "DD-r²SCAN": 0.9, "r²SCAN": 0.9}, "slopes_of_the_formation_energy": {"meV_per_%_of_biaxial_strain": {"(0 0 1)": {"HSE06": 10, "DD-r²SCAN": 12, "r²SCAN": 10}}, "meV_per_%_of_strain_under_uniaxial_stress": {"[1 0 0]": {"HSE06": -49, "DD-r²SCAN": -62, "r²SCAN": -56}}}}], "levels": [{"transition": "(+1/0)", "above_the_valence_band_eV": {"HSE06": 2.66, "DD-r²SCAN": 3.1, "r²SCAN": 2.09}, "growth_of_its_distance_from_the_valence_band_meV_per_GPa": {"HSE06": 1, "DD-r²SCAN": 8, "r²SCAN": 6}, "growth_of_its_distance_from_the_conduction_band_meV_per_GPa": {"HSE06": -1, "DD-r²SCAN": 0, "r²SCAN": 0}}, {"transition": "(0/-1)", "above_the_valence_band_eV": {"HSE06": 3.54, "DD-r²SCAN": 3.99, "r²SCAN": 2.86}, "growth_of_its_distance_from_the_valence_band_meV_per_GPa": {"HSE06": 12, "DD-r²SCAN": 17, "r²SCAN": 15}, "growth_of_its_distance_from_the_conduction_band_meV_per_GPa": {"HSE06": -12, "DD-r²SCAN": -10, "r²SCAN": -10}}], "agreement_of_the_methods": "Each of the defect's volumes and slopes has 3 methods. Of the 13 that aren't close to zero, they agree on every sign, and their range is a median 22% of the largest size. They agree on the order of the charges' volumes.", "series_in_HSE06": {"hydrostatic_pressure": {"volume_change_%": [-1.5, 0.0, 1.5], "pressure_GPa": [3.05, 0.0, -3.16], "band_gap_eV": [5.732, 5.718, 5.723], "charge_+1": {"change_in_formation_energy_meV": [-36, 0, 22], "the_same_at_the_conduction_band_meV": [-23, 0, 27], "mean_distance_from_Os_to_its_6_nearest_O_Å": [1.979, 1.982, 1.986]}, "charge_0": {"change_in_formation_energy_meV": [-23, 0, 31], "mean_distance_from_Os_to_its_6_nearest_O_Å": [2.038, 2.044, 2.049]}, "charge_-1": {"change_in_formation_energy_meV": [24, 0, 0], "mean_distance_from_Os_to_its_6_nearest_O_Å": [2.097, 2.105, 2.113]}, "(+1/0)_above_the_valence_band_eV": [2.672, 2.659, 2.668], "(0/-1)_above_the_valence_band_eV": [3.584, 3.537, 3.507]}, "biaxial_strain_on_(0 0 1)": {"strain_%": [-2.0, -1.0, 0.0, 1.0, 2.0], "stress_GPa": [-8.91, -4.41, 0.0, 4.24, 8.28], "volume_change_per_unit_strain": 1.08, "band_gap_eV": [5.882, 5.782, 5.718, 5.67, 5.63], "rise_of_the_valence_top_beyond_its_mean_slope_meV": [-37, -8, 0, -7, -28], "charge_+1": {"change_in_formation_energy_meV": [-348, -158, 0, 128, 228], "the_same_at_the_conduction_band_meV": [-185, -94, 0, 80, 140], "mean_distance_from_Os_to_its_6_nearest_O_Å": [1.967, 1.975, 1.982, 1.989, 1.994]}, "charge_0": {"change_in_formation_energy_meV": [-208, -99, 0, 87, 162], "mean_distance_from_Os_to_its_6_nearest_O_Å": [2.025, 2.034, 2.044, 2.051, 2.058]}, "charge_-1": {"change_in_formation_energy_meV": [-19, -11, 0, 10, 19], "mean_distance_from_Os_to_its_6_nearest_O_Å": [2.083, 2.094, 2.105, 2.116, 2.126]}, "(+1/0)_above_the_valence_band_eV": [2.8, 2.718, 2.659, 2.618, 2.593], "(0/-1)_above_the_valence_band_eV": [3.725, 3.625, 3.537, 3.46, 3.394]}, "uniaxial_stress_along_[1 0 0]": {"strain_%": [-1.0, 0.0, 1.0], "stress_GPa": [-2.48, 0.0, 2.59], "volume_change_per_unit_strain": 0.49, "band_gap_eV": [5.737, 5.718, 5.7], "charge_+1": {"change_in_formation_energy_meV": [-42, 0, 42], "the_same_at_the_conduction_band_meV": [-24, 0, 23], "mean_distance_from_Os_to_its_6_nearest_O_Å": [1.981, 1.982, 1.983]}, "charge_0": {"change_in_formation_energy_meV": [-6, 0, 3], "mean_distance_from_Os_to_its_6_nearest_O_Å": [2.041, 2.044, 2.047]}, "charge_-1": {"change_in_formation_energy_meV": [49, 0, -48], "mean_distance_from_Os_to_its_6_nearest_O_Å": [2.103, 2.105, 2.108]}, "(+1/0)_above_the_valence_band_eV": [2.696, 2.659, 2.621], "(0/-1)_above_the_valence_band_eV": [3.592, 3.537, 3.486]}}, "run_times": ["HSE06 relaxation and search for lower states of the perfect supercell, in the DFT code (144 atoms): 42 s on one H200.", "HSE06 relaxation and search for lower states, in the DFT code, 3 runs (144 atoms): 2,049 to 3,614 s each on 16 vCPUs (AMD EPYC, Intel Xeon).", "HSE06 relaxations and searches for lower states under strain of the perfect supercell, in the DFT code, 2 runs (144 atoms): 76 to 92 s each on one H200.", "HSE06 relaxations and searches for lower states under strain of the perfect supercell, in the DFT code (144 atoms): 138 s on one H100.", "HSE06 relaxations and searches for lower states under strain, in the DFT code, 3 runs (144 atoms): 16,756 to 31,582 s each on 16 vCPUs (Intel Xeon, Intel Xeon 6975P-C).", "DD-r²SCAN relaxation and search for lower states of the perfect supercell, in the DFT code (144 atoms): 56 s on one H200.", "DD-r²SCAN relaxation and search for lower states, in the DFT code, 3 runs (144 atoms): 60 to 139 s each on one H100.", "r²SCAN relaxation and search for lower states of the perfect supercell, in the DFT code (144 atoms): 178 s on 16 vCPUs (AMD EPYC).", "r²SCAN relaxation and search for lower states, in the DFT code, 3 runs (144 atoms): 273 to 600 s each on 16 vCPUs (AMD EPYC, Intel Xeon)."]}